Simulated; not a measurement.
{"formula": "Bi6MgO4(AsO4)4", "space_group": "P-1", "property": "elastic stiffness", "method": {"name": "r²SCAN, from the stresses under strains of about 1% with the atoms relaxed, at 0 K", "program": "dft", "known_error": "In our tests of r²SCAN on semiconductors and insulators without moments, the bulk modulus was typically 6% from the measured one (167 crystals), and the shear modulus 4%, mostly too high (57)."}, "notes": ["The constants are the independent ones, in Voigt's notation, with x along a and y in the plane of a and b.", "The first three moduli are a polycrystal's, as Hill's means of Reuss's and Voigt's bounds, and they give the sound speeds and the Debye temperature. The hydrostatic bulk modulus is a single crystal's, in the limit of zero pressure. The minimum conductivity is Cahill's estimate of what vibrations alone would carry in the same solid fully disordered, at high temperature, and isn't the crystal's.", "An elastically stable crystal can still have unstable vibrations.", "The values leave out spin–orbit coupling.", "The remaining notes are on the crystal's structure and ground state.", "With spin–orbit coupling a gap in r²SCAN is usually too narrow, so it needn't be nearer the real one than the gap without."], "caution": "Some of these results are doubtful; see the notes after them.", "values": {"bulk_modulus_GPa": 56.4, "shear_modulus_GPa": 32.8, "young_modulus_GPa": 82.3, "poisson_ratio": 0.26, "elastically_stable": true, "elastic_constants_GPa": {"C11": 139, "C12": 18.7, "C13": 37.6, "C22": 120, "C23": 42.9, "C33": 78.6, "C44": 51.1, "C55": 36.6, "C66": 22.5, "C14": 3.1, "C15": -16.9, "C16": -6.7, "C24": 5.7, "C25": 0.8, "C26": -0.2, "C34": 12.6, "C35": -7.2, "C36": 7.8, "C45": 11.8, "C46": 1.5, "C56": 8.2}, "density_g_per_cm3": 7.1, "hydrostatic_bulk_modulus_GPa": 53.2, "bulk_modulus_bounds_GPa": [53.2, 59.6], "shear_modulus_bounds_GPa": [27.6, 37.9], "universal_anisotropy_index": 2.0, "bulk_over_shear_modulus": 1.72, "young_moduli_along_x_y_z_GPa": [113, 94.3, 47.9], "linear_compressibilities_along_x_y_z_per_TPa": [4.64, 4.22, 9.91], "longitudinal_sound_speed_km_per_s": 3.76, "transverse_sound_speed_km_per_s": 2.15, "mean_sound_speed_km_per_s": 2.39, "debye_temperature_K": 293, "minimum_lattice_thermal_conductivity_W_per_m_K": 0.76}, "structure": {"cell": {"a": 7.011, "b": 7.746, "c": 9.523, "alpha": 105.96, "beta": 94.47, "gamma": 113.87}, "sites": [["Bi", "2i", 0.1948, 0.7, 0.675], ["Bi", "2i", 0.3505, 0.1369, 0.5223], ["Bi", "2i", 0.4244, 0.7895, 0.0723], ["Mg", "1a", 0, 0, 0], ["As", "2i", 0.0578, 0.2562, 0.7743], ["As", "2i", 0.3214, 0.3708, 0.241], ["O", "2i", 0.0707, 0.8175, 0.4057], ["O", "2i", 0.0744, 0.2039, 0.2445], ["O", "2i", 0.1003, 0.8432, 0.1145], ["O", "2i", 0.1638, 0.51, 0.8407], ["O", "2i", 0.2522, 0.1797, 0.7605], ["O", "2i", 0.3213, 0.2662, 0.0586], ["O", "2i", 0.335, 0.6022, 0.2929], ["O", "2i", 0.3494, 0.8984, 0.8891], ["O", "2i", 0.445, 0.9613, 0.6257], ["O", "2i", 0.4774, 0.6218, 0.6435]], "relaxed_in": "r²SCAN", "starting_structure": "a guess, made by putting other elements into another crystal's structure, and relaxing or resizing it with learned potentials"}, "ground_state": {"method": "r²SCAN", "program": "dft", "energy_above_hull_meV_per_atom": 0, "magnetic_order": "none"}, "notes_on_the_results": {"notes": ["The crystal is so anisotropic that its polycrystal's shear modulus, and what follows from that, is only a rough guide.", "The remaining notes are on the crystal's structure and ground state.", "The ground state's band edges weren't searched for again with spin–orbit coupling, so its gap with that may be too wide.", "Without spin–orbit coupling, a wide gap in r²SCAN of an oxide of Bi is typically within about 10% of the measured edge of absorption."]}, "run_times": {"this_property": ["r²SCAN relaxation in a fixed cell for the elastic constants, 13 runs (31 atoms, 48 k-points): from 34 s (4 steps) to 56 s (7 steps) on 16 vCPUs (AMD EPYC), summing to 11 min."]}}